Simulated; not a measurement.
{"material": "I4/mmm Pt₂Si(100) on Fm-3m CrN(100)", "family": "metals on semiconductors and insulators", "design": {"substrate": "CrN", "film": "Pt2Si", "fit": 1}, "method": "One abrupt interface between two stoichiometric slabs in vacuum, at 0 K, with the film strained to the substrate. Indices are on the axes of each space group's standard setting. Each crystal was relaxed beforehand in r²SCAN+rVV10 in VASP. The learned potential PET-MAD ranked its faces and endings, and with D3 chose the arrangement, and but for magnetic metals and some other magnets set the film's thinning and inner displacements and each slab's far face, which DFT holds as they are. r²SCAN+rVV10 in our DFT code (PAW, 480 eV, dipole correction) relaxed up to 6 Å on each side of the interface, and the same atoms of each slab alone, for up to three pairs of endings. The values are those of the pair with the highest work of separation less the cost of its two cuts, which is the potential's less what the bare slabs gain in DFT. Band edges are those of the unstrained bulk crystals in HSE06, plus any spin–orbit shift from r²SCAN in VASP, lined up by the atoms' potentials in each slab's middle, and followed to the interface along any field there.", "check_against_measurements": {"summary": "The barriers were compared with published measurements on 249 pairs, whatever face was measured and with a pair's two barriers related by its measured gap, and were 0.45 eV off for electrons and 0.53 for holes (root mean square), with the largest misses on wide gaps. Their differences between two substrates under one metal beat predicting none, though for electrons only narrowly without the gaps of over 5 eV, but those between two metals on one substrate didn't: they were 0.44 eV off against 0.38, though 70% of those measured at 0.2 eV or more had the right sign. The works were compared with those of 62 pairs, mostly from liquid drops on ceramics or glass and then raised by 28% (the median by which the solid metals' calculated surface energies exceed their liquids' measured surface tensions), and were 0.76 J/m² too high on average, most of all on nitrides, SiC and diamond, and their differences were worse than predicting none (1.04 against 0.54 J/m²). The dipole is unchecked. Where two metals' barriers were calculated to differ by 0.65 eV or more, the measured difference was typically a third of that, so a ranking of metals is the calculation's, and may not hold in real contacts. The 25 electron barriers that were calculated at 0.6 eV or less, with 1.5 eV or more for holes, were 0.5 eV too low on average. About a fifth of the library was added after this comparison: most of its magnets, ordered alloys and semimetals, every crystal of over 24 atoms, and those with Pr, Nd or a noble gas. Eleven electron barriers with those metals, seven of them Cr's, were then 0.77 eV off, or 0.43 without Cr on BN, which was 2.2 eV too low. Three more were stopped unfinished.", "properties": {"electron barrier": {"bar": "missed, with an error in a change of substrate of 0.63 eV, against a bar of 0.40 and 1.31 for predicting no change", "least_change_taken_as_resolved": "0.65 eV"}, "hole barrier": {"bar": "missed, with an error in a change of substrate of 0.80 eV, against a bar of 0.40 and 1.71 for predicting no change", "least_change_taken_as_resolved": "0.8 eV"}}, "failed": {"a barrier's change between two metals on one substrate": "an error of 0.44 eV, against a bar of 0.40 and 0.38 for predicting no change", "work of separation": "an error in a change of 1.04 J/m², against a bar of 0.45 and 0.54 for predicting no change"}}, "known_limit": "Against measurements of liquid metals on crystals with a gap, this method's works of separation did worse than predicting no change. They are those of ideal, clean faces, and can be many times the measured ones, above all on diamond, SiC and nitrides. Our DFT code often warns that a k-mesh, which is shifted off Γ, lacks the crystal's symmetry. For 107 bulk crystals with that warning, the HSE06 gaps were within 0.1 eV of VASP's. Its effect on the slabs is untested.", "warnings": ["Real CrN has another antiferromagnetic order than this one.", "HSE06 can miss a magnet's gap by over 1 eV. It makes those of iron(III)'s and chromium(III)'s oxides too wide, and those of manganese(II)'s compounds too narrow.", "Nothing tests how far the two crystals would react in time, or whether this interface could be grown. Other faces, endings or oxygen contents can give very different values."], "caution": "Some of these results are doubtful; see the notes after them.", "substrate": {"formula": "CrN", "space_group": "Fm-3m", "lattice_lengths_A": [4.15, 4.15, 4.15], "face": "(100)", "cells_in_the_ending": 1, "outer_planes_before_relaxing": "Cr₂N₂, Cr₂N₂ at 2.1 Å", "on_the_relaxed_bare_face": "each element's outermost atom lies at a depth of 0.0 Å for N and 0.1 Å for Cr", "space_group_note": "The group is that without the spins. The cell was relaxed in a magnetic order of lower symmetry.", "hse06_gap_eV": 1.62, "r2scan_rvv10_gap_without_spin_orbit_coupling_eV": 0.29, "spin_orbit_coupling_included": false, "bare_ionisation_energy_eV": 4.92, "bare_electron_affinity_eV": 3.3}, "film": {"formula": "Pt2Si", "space_group": "I4/mmm", "lattice_lengths_A": [3.938, 3.938, 5.954], "face": "(100)", "cells_in_the_ending": 1, "outer_planes_before_relaxing": "Pt₂Si, Pt₂Si at 2.0 Å", "on_the_relaxed_bare_face": "each element's outermost atom lies at a depth of 0.0 Å for Si and 0.1 Å for Pt", "note": "The lattice lengths are the unstrained crystal's, and the bare levels the strained film's.", "bare_work_function_eV": 5.27}, "fit": "3 cells of Pt₂Si(100) on 4 of CrN(100), with [001] along [011], in 68.8 Å² and 230 atoms; the film is strained by +0.3% and −2.4% in the plane and +1.5% along its normal", "values": {"electron_barrier_eV": 0.69, "hole_barrier_eV": 0.92, "work_of_separation_J_per_m2": 1.76, "shortest_distance_across_A": 1.78, "interface_dipole_eV": 1.28}, "standard_errors": {"electron_barrier_eV": 0.2, "hole_barrier_eV": 0.2, "interface_dipole_eV": 0.2}, "definitions": {"electron_barrier_eV": "The substrate's conduction edge less the Fermi level.", "hole_barrier_eV": "The Fermi level less the substrate's valence edge.", "work_of_separation_J_per_m2": "The energy to part the interface into two relaxed slabs, with the film still strained.", "shortest_distance_across_A": "The shortest distance between an atom of the substrate and one of the film.", "interface_dipole_eV": "How far joining raises the film's levels against the substrate's, from where a common vacuum level puts them.", "standard_errors": "Rough allowances for tied endings, a field in a slab, charge in r²SCAN's bands or a semimetal's gap on the k-mesh. They aren't statistical, and leave out the method's own error."}, "search": ["the learned potential PET-MAD, with D3's dispersion, relaxed 32 placings, and has a work of separation of 1.25 J/m² for this one", "CrN ends, before relaxing and in one cell of its face, in Cr₂N₂, Cr₂N₂ at 2.1 Å", "Pt₂Si ends, before relaxing and in one cell of its face, in Pt₂Si, Pt₂Si at 2.0 Å", "the potential has no spin, and was given Al in place of Cr", "in the search, magnetic CrN kept its bulk's structure throughout"], "other_endings": [], "bonding": "shortest distance across 1.78 Å (Si–N, the film's atom first); contacts within 1.17 times their covalent radii and 0.7 Å of both atoms' shortest: Si–N 1.5 per nm² at 1.78 Å, Pt–Cr 11.6 per nm² at 2.65–2.96 Å, Si–Cr 2.9 per nm² at 2.85 Å", "magnetism": ["bulk CrN is antiferromagnetic, with 2.8 µB on Cr, which came lowest from 3 collinear starts in VASP's r²SCAN before it was relaxed, by 23 meV for each magnetic atom; longer and non-collinear orders weren't tried, and the real crystal's may differ", "in our DFT code's spheres, which differ from VASP's, its magnetic atoms nearest the interface have 2.3 to 2.4 µB on Cr, against 2.3 µB on Cr at the bare face; inside the slab they have 2.3 to 2.4 µB on Cr", "CrN's cells are counted as magnetic ones, and its slab's moments needn't cancel", "with spins started as in the bulk, the joined cell has 0.0 µB, and its parts 0.0"], "moments_of_the_structures_atoms_bohr_magnetons": [2.42, -0.0, -2.42, 0.0, 2.35, 0.04, -2.35, -0.04, 2.37, -0.0, -2.37, 0.0, 2.36, -0.0, -2.36, 0.0, 2.36, 0.0, -2.36, -0.0, 2.36, 0.0, -2.36, -0.0, 2.36, 0.0, -2.36, 0.0, 2.34, 0.0, -2.36, -0.0, 2.35, 0.0, -2.35, -0.01, 2.33, -0.01, -2.27, 0.01, 2.33, -0.0, -2.36, 0.02, 2.42, -0.0, -2.42, 0.0, 2.35, 0.04, -2.35, -0.04, 2.37, -0.0, -2.37, 0.0, 2.36, -0.0, -2.36, 0.0, 2.36, 0.0, -2.36, -0.0, 2.36, 0.0, -2.36, -0.0, 2.36, 0.0, -2.36, -0.0, 2.34, 0.0, -2.33, -0.0, 2.35, 0.01, -2.35, -0.01, 2.25, -0.0, -2.29, 0.0, 2.36, 0.02, -2.35, -0.01, 2.42, -0.0, -2.42, 0.0, 2.35, 0.04, -2.35, -0.04, 2.37, -0.0, -2.37, 0.0, 2.36, -0.0, -2.36, 0.0, 2.36, 0.0, -2.36, -0.0, 2.36, 0.0, -2.36, -0.0, 2.36, 0.0, -2.36, -0.0, 2.33, 0.0, -2.33, -0.0, 2.35, 0.01, -2.35, -0.01, 2.26, -0.02, -2.26, 0.02, 2.28, -0.01, -2.33, -0.0, 2.42, -0.0, -2.42, 0.0, 2.35, 0.04, -2.35, -0.04, 2.37, -0.0, -2.37, 0.0, 2.36, -0.0, -2.36, 0.0, 2.36, 0.0, -2.36, -0.0, 2.36, 0.0, -2.36, -0.0, 2.36, 0.0, -2.36, 0.0, 2.33, 0.0, -2.37, -0.0, 2.35, -0.0, -2.35, -0.01, 2.35, -0.01, -2.23, 0.01, 2.33, 0.04, -2.31, 0.0, -0.0, -0.0, -0.0, -0.0, 0.0, -0.0, -0.0, -0.0, -0.0, -0.0, -0.0, 0.0, -0.0, -0.0, -0.0, 0.01, 0.01, 0.01, 0.01, 0.01, 0.0, 0.0, -0.0, 0.0, 0.0, 0.0, 0.0, 0.0, 0.0, -0.0, 0.0, 0.0, -0.0, 0.01, -0.0, -0.01, 0.0, 0.0, -0.0, -0.0, -0.0, 0.0, -0.0, 0.0, -0.0, -0.0, -0.0, -0.0, 0.0, 0.0, 0.0, -0.02, -0.01, -0.0], "structure": {"cell_A": [[5.971, 0.0, 0.0], [0.0, 11.531, 0.0], [0.0, 0.0, 48.0]], "symbols": "Cr N Cr N Cr N Cr N Cr N Cr N Cr N Cr N Cr N Cr N Cr N Cr N Cr N Cr N Cr N Cr N Cr N Cr N Cr N Cr N Cr N Cr N Cr N Cr N Cr N Cr N Cr N Cr N Cr N Cr N Cr N Cr N Cr N Cr N Cr N Cr N Cr N Cr N Cr N Cr N Cr N Cr N Cr N Cr N Cr N Cr N Cr N Cr N Cr N Cr N Cr N Cr N Cr N Cr N Cr N Cr N Cr N Cr N Cr N Cr N Cr N Cr N Cr N Cr N Cr N Cr N Cr N Cr N Cr N Cr N Cr N Cr N Cr N Cr N Cr N Cr N Cr N Cr N Cr N Cr N Cr N Cr N Cr N Cr N Cr N Cr N Cr N Cr N Pt Pt Si Pt Pt Si Pt Pt Si Pt Pt Si Pt Pt Si Pt Pt Si Pt Pt Si Pt Pt Si Pt Pt Si Pt Pt Si Pt Pt Si Pt Pt Si Pt Pt Si Pt Pt Si Pt Pt Si Pt Pt Si Pt Pt Si Pt Pt Si", "substrate_atoms": 176, "positions_from_the_learned_potential_A": [[2.99, 1.84, 7.36], [1.49, 3.28, 7.36], [2.99, 4.72, 7.36], [1.49, 0.4, 7.36], [1.49, 3.38, 9.43], [2.99, 4.83, 9.43], [1.49, 0.5, 9.43], [2.99, 1.94, 9.43], [2.99, 4.93, 11.5], [1.49, 0.61, 11.5], [2.99, 2.05, 11.5], [1.49, 3.49, 11.5], [1.49, 0.71, 13.58], [2.99, 2.15, 13.58], [1.49, 3.59, 13.58], [2.99, 5.03, 13.58], [2.99, 2.26, 15.65], [1.49, 3.7, 15.65], [2.99, 5.14, 15.65], [1.49, 0.82, 15.65], [1.49, 3.8, 17.72], [2.99, 5.24, 17.72], [1.49, 0.92, 17.72], [2.99, 2.36, 17.72], [2.99, 5.35, 19.79], [1.49, 1.02, 19.79], [2.99, 2.47, 19.79], [1.49, 3.91, 19.79], [1.49, 1.13, 21.87], [2.99, 2.57, 21.87], [1.49, 4.01, 21.87], [2.99, 5.45, 21.87], [2.99, 2.67, 23.94], [1.49, 4.12, 23.94], [2.99, 5.56, 23.94], [1.49, 1.23, 23.94], [1.49, 4.22, 26.01], [2.99, 5.66, 26.01], [1.49, 1.34, 26.01], [2.99, 2.78, 26.01], [0.0, 0.0, 28.08], [1.49, 1.44, 28.08], [0.0, 2.88, 28.08], [1.49, 4.32, 28.08], [2.99, 7.6, 7.36], [1.49, 9.05, 7.36], [2.99, 10.49, 7.36], [1.49, 6.16, 7.36], [1.49, 9.15, 9.43], [2.99, 10.59, 9.43], [1.49, 6.27, 9.43], [2.99, 7.71, 9.43], [2.99, 10.7, 11.5], [1.49, 6.37, 11.5], [2.99, 7.81, 11.5], [1.49, 9.25, 11.5], [1.49, 6.48, 13.58], [2.99, 7.92, 13.58], [1.49, 9.36, 13.58], [2.99, 10.8, 13.58], [2.99, 8.02, 15.65], [1.49, 9.46, 15.65], [2.99, 10.9, 15.65], [1.49, 6.58, 15.65], [1.49, 9.57, 17.72], [2.99, 11.01, 17.72], [1.49, 6.68, 17.72], [2.99, 8.13, 17.72], [2.99, 11.11, 19.79], [1.49, 6.79, 19.79], [2.99, 8.23, 19.79], [1.49, 9.67, 19.79], [1.49, 6.89, 21.87], [2.99, 8.34, 21.87], [1.49, 9.78, 21.87], [2.99, 11.22, 21.87], [2.99, 8.44, 23.94], [1.49, 9.88, 23.94], [2.99, 11.32, 23.94], [1.49, 7.0, 23.94], [1.49, 9.99, 26.01], [2.99, 11.43, 26.01], [1.49, 7.1, 26.01], [2.99, 8.54, 26.01], [0.0, 5.77, 28.08], [1.49, 7.21, 28.08], [0.0, 8.65, 28.08], [1.49, 10.09, 28.08], [5.97, 1.84, 7.36], [4.48, 3.28, 7.36], [5.97, 4.72, 7.36], [4.48, 0.4, 7.36], [4.48, 3.38, 9.43], [5.97, 4.83, 9.43], [4.48, 0.5, 9.43], [5.97, 1.94, 9.43], [5.97, 4.93, 11.5], [4.48, 0.61, 11.5], [5.97, 2.05, 11.5], [4.48, 3.49, 11.5], [4.48, 0.71, 13.58], [5.97, 2.15, 13.58], [4.48, 3.59, 13.58], [5.97, 5.03, 13.58], [5.97, 2.26, 15.65], [4.48, 3.7, 15.65], [5.97, 5.14, 15.65], [4.48, 0.82, 15.65], [4.48, 3.8, 17.72], [5.97, 5.24, 17.72], [4.48, 0.92, 17.72], [5.97, 2.36, 17.72], [5.97, 5.35, 19.79], [4.48, 1.02, 19.79], [5.97, 2.47, 19.79], [4.48, 3.91, 19.79], [4.48, 1.13, 21.87], [5.97, 2.57, 21.87], [4.48, 4.01, 21.87], [5.97, 5.45, 21.87], [5.97, 2.67, 23.94], [4.48, 4.12, 23.94], [5.97, 5.56, 23.94], [4.48, 1.23, 23.94], [4.48, 4.22, 26.01], [5.97, 5.66, 26.01], [4.48, 1.34, 26.01], [5.97, 2.78, 26.01], [2.99, 11.53, 28.08], [4.48, 1.44, 28.08], [2.99, 2.88, 28.08], [4.48, 4.32, 28.08], [5.97, 7.6, 7.36], [4.48, 9.05, 7.36], [5.97, 10.49, 7.36], [4.48, 6.16, 7.36], [4.48, 9.15, 9.43], [5.97, 10.59, 9.43], [4.48, 6.27, 9.43], [5.97, 7.71, 9.43], [5.97, 10.7, 11.5], [4.48, 6.37, 11.5], [5.97, 7.81, 11.5], [4.48, 9.25, 11.5], [4.48, 6.48, 13.58], [5.97, 7.92, 13.58], [4.48, 9.36, 13.58], [5.97, 10.8, 13.58], [5.97, 8.02, 15.65], [4.48, 9.46, 15.65], [5.97, 10.9, 15.65], [4.48, 6.58, 15.65], [4.48, 9.57, 17.72], [5.97, 11.01, 17.72], [4.48, 6.68, 17.72], [5.97, 8.13, 17.72], [5.97, 11.11, 19.79], [4.48, 6.79, 19.79], [5.97, 8.23, 19.79], [4.48, 9.67, 19.79], [4.48, 6.89, 21.87], [5.97, 8.34, 21.87], [4.48, 9.78, 21.87], [5.97, 11.22, 21.87], [5.97, 8.44, 23.94], [4.48, 9.88, 23.94], [5.97, 11.32, 23.94], [4.48, 7.0, 23.94], [4.48, 9.99, 26.01], [5.97, 11.43, 26.01], [4.48, 7.1, 26.01], [5.97, 8.54, 26.01], [2.99, 5.77, 28.08], [4.48, 7.21, 28.08], [2.99, 8.65, 28.08], [4.48, 10.09, 28.08], [5.56, 2.38, 40.59], [2.45, 2.38, 40.59], [1.02, 4.3, 40.64], [2.5, 4.3, 38.6], [5.49, 4.3, 38.6], [4.0, 2.38, 38.73], [5.47, 2.38, 36.64], [2.53, 2.38, 36.64], [1.01, 4.31, 36.64], [2.47, 4.3, 34.64], [5.51, 4.3, 34.66], [3.99, 2.39, 34.65], [5.51, 2.39, 32.7], [2.46, 2.38, 32.68], [1.0, 4.31, 32.52], [2.53, 4.3, 30.56], [5.45, 4.3, 30.6], [3.98, 2.37, 30.83], [5.56, 6.22, 40.59], [2.45, 6.23, 40.59], [1.02, 8.15, 40.64], [2.5, 8.15, 38.6], [5.49, 8.15, 38.6], [4.0, 6.23, 38.73], [5.47, 6.23, 36.64], [2.53, 6.23, 36.64], [1.01, 8.15, 36.64], [2.49, 8.14, 34.66], [5.52, 8.15, 34.64], [3.99, 6.22, 34.65], [5.51, 6.21, 32.7], [2.46, 6.23, 32.67], [1.03, 8.19, 32.59], [2.75, 8.28, 30.69], [5.54, 8.12, 30.67], [3.98, 6.23, 30.83], [5.56, 10.07, 40.59], [2.45, 10.07, 40.59], [1.02, 0.46, 40.64], [2.5, 0.46, 38.6], [5.49, 0.46, 38.6], [4.0, 10.07, 38.73], [5.47, 10.07, 36.64], [2.53, 10.07, 36.64], [1.01, 0.46, 36.64], [2.49, 0.47, 34.66], [5.52, 0.46, 34.64], [4.01, 10.07, 34.64], [5.46, 10.07, 32.64], [2.53, 10.07, 32.7], [1.03, 0.42, 32.59], [2.75, 0.33, 30.69], [5.54, 0.49, 30.67], [4.31, 10.07, 30.02]], "relaxed_positions_A": [[2.99, 1.84, 7.36], [1.49, 3.28, 7.36], [2.99, 4.72, 7.36], [1.49, 0.4, 7.36], [1.49, 3.38, 9.43], [2.99, 4.83, 9.43], [1.49, 0.5, 9.43], [2.99, 1.94, 9.43], [2.99, 4.93, 11.5], [1.49, 0.61, 11.5], [2.99, 2.05, 11.5], [1.49, 3.49, 11.5], [1.49, 0.71, 13.58], [2.99, 2.15, 13.58], [1.49, 3.59, 13.58], [2.99, 5.03, 13.58], [2.99, 2.26, 15.65], [1.49, 3.7, 15.65], [2.99, 5.14, 15.65], [1.49, 0.82, 15.65], [1.49, 3.8, 17.72], [2.99, 5.24, 17.72], [1.49, 0.92, 17.72], [2.99, 2.36, 17.72], [2.99, 5.35, 19.79], [1.49, 1.02, 19.79], [2.99, 2.47, 19.79], [1.49, 3.91, 19.79], [1.49, 1.13, 21.87], [2.99, 2.57, 21.87], [1.49, 4.01, 21.87], [2.99, 5.45, 21.87], [2.99, 2.67, 23.94], [1.49, 4.11, 23.94], [2.99, 5.55, 23.93], [1.49, 1.24, 23.91], [1.5, 4.22, 26.0], [2.98, 5.66, 26.02], [1.49, 1.34, 26.0], [2.98, 2.78, 26.01], [0.02, 0.06, 28.07], [1.47, 1.46, 28.01], [-0.01, 2.9, 28.07], [1.51, 4.32, 28.13], [2.99, 7.6, 7.36], [1.49, 9.05, 7.36], [2.99, 10.49, 7.36], [1.49, 6.16, 7.36], [1.49, 9.15, 9.43], [2.99, 10.59, 9.43], [1.49, 6.27, 9.43], [2.99, 7.71, 9.43], [2.99, 10.7, 11.5], [1.49, 6.37, 11.5], [2.99, 7.81, 11.5], [1.49, 9.25, 11.5], [1.49, 6.48, 13.58], [2.99, 7.92, 13.58], [1.49, 9.36, 13.58], [2.99, 10.8, 13.58], [2.99, 8.02, 15.65], [1.49, 9.46, 15.65], [2.99, 10.9, 15.65], [1.49, 6.58, 15.65], [1.49, 9.57, 17.72], [2.99, 11.01, 17.72], [1.49, 6.68, 17.72], [2.99, 8.13, 17.72], [2.99, 11.11, 19.79], [1.49, 6.79, 19.79], [2.99, 8.23, 19.79], [1.49, 9.67, 19.79], [1.49, 6.89, 21.87], [2.99, 8.34, 21.87], [1.49, 9.78, 21.87], [2.99, 11.22, 21.87], [2.98, 8.43, 23.94], [1.49, 9.88, 23.9], [2.98, 11.32, 23.94], [1.49, 6.99, 23.91], [1.48, 9.98, 26.02], [2.98, 11.43, 26.0], [1.48, 7.1, 26.0], [2.98, 8.55, 26.0], [-0.02, 5.76, 28.08], [1.47, 7.19, 28.01], [0.02, 8.6, 28.08], [1.47, 10.09, 28.0], [5.97, 1.84, 7.36], [4.48, 3.28, 7.36], [5.97, 4.72, 7.36], [4.48, 0.4, 7.36], [4.48, 3.38, 9.43], [5.97, 4.83, 9.43], [4.48, 0.5, 9.43], [5.97, 1.94, 9.43], [5.97, 4.93, 11.5], [4.48, 0.61, 11.5], [5.97, 2.05, 11.5], [4.48, 3.49, 11.5], [4.48, 0.71, 13.58], [5.97, 2.15, 13.58], [4.48, 3.59, 13.58], [5.97, 5.03, 13.58], [5.97, 2.26, 15.65], [4.48, 3.7, 15.65], [5.97, 5.14, 15.65], [4.48, 0.82, 15.65], [4.48, 3.8, 17.72], [5.97, 5.24, 17.72], [4.48, 0.92, 17.72], [5.97, 2.36, 17.72], [5.97, 5.35, 19.79], [4.48, 1.02, 19.79], [5.97, 2.47, 19.79], [4.48, 3.91, 19.79], [4.48, 1.13, 21.87], [5.97, 2.57, 21.87], [4.48, 4.01, 21.87], [5.97, 5.45, 21.87], [5.97, 2.67, 23.93], [4.48, 4.12, 23.91], [5.97, 5.55, 23.93], [4.48, 1.24, 23.9], [4.48, 4.23, 25.99], [5.98, 5.66, 26.03], [4.47, 1.34, 26.0], [5.98, 2.78, 26.03], [2.91, 11.61, 28.05], [4.47, 1.47, 27.98], [2.99, 2.9, 28.07], [4.48, 4.33, 27.97], [5.97, 7.6, 7.36], [4.48, 9.05, 7.36], [5.97, 10.49, 7.36], [4.48, 6.16, 7.36], [4.48, 9.15, 9.43], [5.97, 10.59, 9.43], [4.48, 6.27, 9.43], [5.97, 7.71, 9.43], [5.97, 10.7, 11.5], [4.48, 6.37, 11.5], [5.97, 7.81, 11.5], [4.48, 9.25, 11.5], [4.48, 6.48, 13.58], [5.97, 7.92, 13.58], [4.48, 9.36, 13.58], [5.97, 10.8, 13.58], [5.97, 8.02, 15.65], [4.48, 9.46, 15.65], [5.97, 10.9, 15.65], [4.48, 6.58, 15.65], [4.48, 9.57, 17.72], [5.97, 11.01, 17.72], [4.48, 6.68, 17.72], [5.97, 8.13, 17.72], [5.97, 11.11, 19.79], [4.48, 6.79, 19.79], [5.97, 8.23, 19.79], [4.48, 9.67, 19.79], [4.48, 6.89, 21.87], [5.97, 8.34, 21.87], [4.48, 9.78, 21.87], [5.97, 11.22, 21.87], [5.97, 8.43, 23.94], [4.47, 9.88, 23.95], [5.97, 11.32, 23.94], [4.48, 7.0, 23.9], [4.46, 9.98, 26.02], [5.96, 11.43, 26.02], [4.47, 7.1, 26.01], [5.96, 8.55, 26.01], [2.98, 5.75, 28.08], [4.46, 7.19, 27.98], [2.91, 8.58, 28.06], [4.44, 10.08, 28.15], [5.6, 2.39, 40.58], [2.49, 2.39, 40.58], [1.06, 4.31, 40.63], [2.55, 4.31, 38.59], [5.53, 4.31, 38.59], [4.04, 2.39, 38.72], [5.51, 2.39, 36.63], [2.57, 2.39, 36.63], [1.06, 4.31, 36.63], [2.52, 4.31, 34.61], [5.55, 4.31, 34.63], [4.04, 2.4, 34.62], [5.54, 2.39, 32.64], [2.53, 2.39, 32.62], [1.04, 4.31, 32.53], [2.53, 4.31, 30.54], [5.46, 4.31, 30.62], [4.02, 2.37, 30.67], [5.6, 6.23, 40.58], [2.49, 6.23, 40.58], [1.06, 8.15, 40.63], [2.55, 8.15, 38.59], [5.53, 8.15, 38.59], [4.04, 6.23, 38.72], [5.51, 6.23, 36.63], [2.57, 6.23, 36.63], [1.06, 8.16, 36.63], [2.54, 8.13, 34.64], [5.56, 8.15, 34.62], [4.04, 6.22, 34.62], [5.54, 6.23, 32.65], [2.53, 6.23, 32.62], [1.09, 8.18, 32.6], [2.79, 8.29, 30.7], [5.59, 8.16, 30.68], [4.02, 6.25, 30.68], [5.6, 10.07, 40.58], [2.49, 10.08, 40.58], [1.06, 0.47, 40.63], [2.55, 0.47, 38.59], [5.53, 0.47, 38.59], [4.04, 10.08, 38.72], [5.51, 10.08, 36.63], [2.57, 10.08, 36.63], [1.06, 0.47, 36.63], [2.54, 0.49, 34.64], [5.56, 0.47, 34.62], [4.05, 10.08, 34.63], [5.52, 10.08, 32.65], [2.57, 10.08, 32.71], [1.09, 0.44, 32.59], [2.79, 0.33, 30.69], [5.59, 0.46, 30.68], [4.32, 10.08, 29.93]], "largest_force_eV_per_A": 0.059}, "notes_on_the_results": {"warnings": ["The Fermi level has reached r²SCAN's own valence band, whose carriers hold it back, so the barriers are less sure. The edges are read just behind the relaxed atoms."]}, "run_times": ["structure search with the learned potential PET-MAD and D3 (230 atoms): 196 s on 16 vCPUs (AMD EPYC).", "r²SCAN+rVV10 potentials and edges of a bulk crystal in our DFT code (4 atoms): 5 s on 16 vCPUs (AMD EPYC).", "HSE06 band edges of a bulk crystal in our DFT code (4 atoms): 26 s on 16 vCPUs (Intel Xeon).", "r²SCAN+rVV10 relaxation of a slab in our DFT code (230 atoms): 2,411 s on 60 vCPUs (Intel Xeon).", "r²SCAN+rVV10 single point of a slab in our DFT code, 2 runs (176 to 230 atoms): 106 to 890 s each on 60 vCPUs (AMD EPYC, Intel Xeon).", "r²SCAN+rVV10 relaxation of a slab in our DFT code, 2 runs (54 to 176 atoms): 91 to 542 s each on 16 vCPUs (Intel Xeon).", "r²SCAN+rVV10 single point of a slab in our DFT code (54 atoms): 36 s on 16 vCPUs (Intel Xeon)."]}